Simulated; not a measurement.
{"formula": "BaAu4Al8Si", "space_group": "I4/mmm", "property": "orbital make-up of the electronic states", "method": {"name": "r²SCAN, with Löwdin's projections of the states", "program": "our DFT code", "known_error": "In our tests on 61 crystals, our DFT code and VASP agreed within 0.05 eV on a centre and 1 point on a share nine times in ten, but another choice of orbitals often changes a share by 10 to 60% of itself, and typically moves a centre by 0.1 eV, or by 0.3 for an early metal's d and 0.7 for a metal's p."}, "notes": ["Our DFT code projects the states on free atoms' orbitals, made orthogonal by Löwdin's method, and our own script averages over energy, so counts and shares are approximate.", "A shell's centre is the mean energy of the middle 80% of its filled states, over all its element's atoms, and its marks are the means around their 10% and 90% points. Its count includes its share of the bonds, so a formally empty shell has one too.", "Energies are from the Fermi level, and states are counted down to −12 eV, or −17 for Ba 5p, Al 3p and Si 3p. A shell may have gaps between its marks, so its centre is a mean and needn't be a level. Weight in a distant band can pull a mark far out, and the centre too.", "Densities of states are of both spins, and are converged to about 5%, except beside narrow peaks and in dips. Those at the Fermi level are averaged over about 0.1 eV, so beside a steep edge they take in its tail.", "The rest of the states lies in shells that aren't named, such as most elements' outer s, or in no orbital, as between the atoms. Most metals' empty p shells aren't projected on, so their neighbours' counts and shares take in part of that weight.", "The empty d shell of Ba is projected on for the shares, and not for the counts.", "The d shell of Ba is wide enough to take in part of the neighbours' states, so its weight at the Fermi level can be too high.", "These states are calculated without spin–orbit coupling, which would split Au 5d and Ba 5p."], "values": {"filled_shells": {"Ba 5p": {"electrons_per_atom": 5.9, "centre_eV": -13.32, "lower_mark_eV": -13.6, "upper_mark_eV": -11.3}, "Au 5d": {"electrons_per_atom": 9.5, "centre_eV": -6.07, "lower_mark_eV": -7.1, "upper_mark_eV": -4.7}, "Al 3p": {"electrons_per_atom": 2.2, "centre_eV": -3.78, "lower_mark_eV": -8.3, "upper_mark_eV": -0.6}, "Si 3p": {"electrons_per_atom": 3.4, "centre_eV": -2.92, "lower_mark_eV": -6.8, "upper_mark_eV": -0.9}}, "states_at_the_fermi_level_per_eV_per_atom": 0.24, "mean_states_per_eV_per_atom_in_ranges_from_the_fermi_level": {"−1.5 to 0 eV": 0.36, "−0.3 to 0 eV": 0.28, "0 to 0.3 eV": 0.21, "0 to 1.5 eV": 0.19}, "shares_at_the_fermi_level_percent": {"Al 3p": 57, "Ba 5d": 11, "Si 3p": 6, "Au 5d": 5, "the rest": 21}, "states_at_the_fermi_level_per_eV_per_atom_of_its_element": {"Ba 5d": 0.36, "Au 5d": 0.043, "Al 3p": 0.24, "Si 3p": 0.21}}, "structure": {"cell": {"a": 6.118, "c": 28.884}, "sites": [["Ba", "4d", 0, 0.5, 0.25], ["Au", "2a", 0, 0, 0], ["Au", "2b", 0, 0, 0.5], ["Au", "4e", 0, 0, 0.2027], ["Au", "8g", 0, 0.5, 0.1024], ["Al", "16m", 0.2489, 0.2489, 0.4489], ["Al", "16m", 0.2491, 0.2491, 0.3478], ["Si", "4e", 0, 0, 0.2964]], "relaxed_in": "r²SCAN", "starting_structure": "a guess, made by putting other elements into another crystal's structure, and relaxing or resizing it with learned potentials"}, "ground_state": {"method": "r²SCAN", "program": "our DFT code", "energy_above_hull_meV_per_atom": 0, "magnetic_order": "none"}, "notes_on_the_results": {"notes": ["Within 1.5 eV of the Fermi level the density of states, per eV and atom and averaged over about 0.1 eV, is highest (0.43) at −1.40 eV. Within 1.5 eV of the Fermi level it is lowest (0.11) at +1.25 eV."]}, "run_times": {"this_property": ["Our DFT code, r²SCAN single point with density of states, 2 runs (28 atoms, 6×6×6 k-mesh, 11×11×11 k-mesh for the density of states): 97 s to 1.8 min each on 16 vCPUs (Intel Xeon).", "Of these, the runs added for the analysis of the shells (methods run: r²SCAN) used 29 vCPU-minutes.", "Of these, the runs added for the analysis of the Fermi level (methods run: r²SCAN) used 26 vCPU-minutes.", "A calculation may also rest on runs that weren't added for it."]}}